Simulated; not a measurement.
{"material": "Im-3m Fe(100) on F-43m BP(100)", "family": "metals on semiconductors and insulators", "design": {"substrate": "BP", "film": "Fe", "fit": 1}, "method": "One abrupt interface between two stoichiometric slabs in vacuum, at 0 K, with the film strained to the substrate. Indices are on the axes of each space group's standard setting. Each crystal was relaxed beforehand in r²SCAN+rVV10 in VASP. The learned potential PET-MAD ranked its faces and endings, and with D3 chose the arrangement, and but for magnetic metals and some other magnets set the film's thinning and inner displacements and each slab's far face, which DFT holds as they are. r²SCAN+rVV10 in our DFT code (PAW, 480 eV, dipole correction) relaxed up to 6 Å on each side of the interface, and the same atoms of each slab alone, for up to three pairs of endings. The values are those of the pair whose joined cell has the lowest energy in that DFT, once their unlike far faces are allowed for. The joined cells have the same atoms, and what one far face costs more than another is taken from single points of the same method, on slabs as wide as one repeat of the ending, which have those far faces, as the potential relaxed them, under the same top. Band edges are those of the unstrained bulk crystals in HSE06, plus any spin–orbit shift, lined up by the atoms' potentials in each slab's middle, and followed to the interface along any field there.", "check_against_measurements": {"summary": "The barriers were compared with published measurements on 249 pairs, whatever face was measured and with a pair's two barriers related by its measured gap, and were 0.45 eV off for electrons and 0.53 for holes (root mean square), with the largest misses on wide gaps. Their differences between two substrates under one metal beat predicting none, though for electrons only narrowly without the gaps of over 5 eV, but those between two metals on one substrate didn't: they were 0.44 eV off against 0.38, though 70% of those measured at 0.2 eV or more had the right sign. The works were compared with those of 62 pairs, mostly from liquid drops on ceramics or glass and then raised by 28% (the median by which the solid metals' calculated surface energies exceed their liquids' measured surface tensions), and were 0.76 J/m² too high on average, most of all on nitrides, SiC and diamond, and their differences were worse than predicting none (1.04 against 0.54 J/m²). The dipole is unchecked. Where two metals' barriers were calculated to differ by 0.65 eV or more, the measured difference was typically a third of that, so a ranking of metals is the calculation's, and may not hold in real contacts. The 25 electron barriers that were calculated at 0.6 eV or less, with 1.5 eV or more for holes, were 0.5 eV too low on average. About a fifth of the library was added after this comparison: most of its magnets, ordered alloys and semimetals, every crystal of over 24 atoms, and those with Pr, Nd or a noble gas. Eleven electron barriers with those metals, seven of them Cr's, were then 0.77 eV off, or 0.43 without Cr on BN, which was 2.2 eV too low. Three more were stopped unfinished.", "properties": {"electron barrier": {"bar": "missed, with an error in a change of substrate of 0.63 eV, against a bar of 0.40 and 1.31 for predicting no change", "least_change_taken_as_resolved": "0.65 eV"}, "hole barrier": {"bar": "missed, with an error in a change of substrate of 0.80 eV, against a bar of 0.40 and 1.71 for predicting no change", "least_change_taken_as_resolved": "0.8 eV"}}, "failed": {"a barrier's change between two metals on one substrate": "an error of 0.44 eV, against a bar of 0.40 and 0.38 for predicting no change", "work of separation": "an error in a change of 1.04 J/m², against a bar of 0.45 and 0.54 for predicting no change"}}, "known_limit": "Against measurements of liquid metals on crystals with a gap, this method's works of separation did worse than predicting no change. They are those of ideal, clean faces, and can be many times the measured ones, above all on diamond, SiC and nitrides. Our DFT code often warns that a k-mesh, which is shifted off Γ, lacks the crystal's symmetry. For 107 bulk crystals with that warning, the HSE06 gaps were within 0.1 eV of VASP's. Its effect on the slabs is untested.", "warnings": ["Nothing tests how far the two crystals would react in time, or whether this interface could be grown. Other faces, endings or oxygen contents can give very different values."], "caution": "Some of these results are doubtful; see the notes after them.", "substrate": {"formula": "BP", "space_group": "F-43m", "lattice_lengths_A": [4.527, 4.527, 4.527], "face": "(100)", "cells_in_the_ending": 2, "outer_planes_before_relaxing": "B, P₂ at 1.1 Å, B₂ at 2.3 Å", "on_the_relaxed_bare_face": "each element's outermost atom lies at a depth of 0.0 Å for B and 0.2 Å for P", "hse06_gap_eV": 1.95, "r2scan_rvv10_gap_without_spin_orbit_coupling_eV": 1.38, "spin_orbit_coupling_included": false, "bare_ionisation_energy_eV": null, "bare_electron_affinity_eV": null}, "film": {"formula": "Fe", "space_group": "Im-3m", "lattice_lengths_A": [2.855, 2.855, 2.855], "face": "(100)", "cells_in_the_ending": 1, "outer_planes_before_relaxing": "Fe, Fe at 1.4 Å, Fe at 2.9 Å", "note": "The lattice lengths are the unstrained crystal's, and the bare levels the strained film's.", "bare_work_function_eV": 3.82}, "fit": "5 cells of Fe(100) on 4 of BP(100), with [012] along [01-1], in 41.0 Å² and 125 atoms; the film is strained by +0.3% and +0.3% in the plane and −0.3% along its normal", "values": {"electron_barrier_eV": 1.03, "hole_barrier_eV": 0.91, "work_of_separation_J_per_m2": null, "shortest_distance_across_A": 2.05, "interface_dipole_eV": null}, "standard_errors": {}, "definitions": {"electron_barrier_eV": "The substrate's conduction edge less the Fermi level.", "hole_barrier_eV": "The Fermi level less the substrate's valence edge.", "work_of_separation_J_per_m2": "The energy to part the interface into two relaxed slabs, with the film still strained.", "shortest_distance_across_A": "The shortest distance between an atom of the substrate and one of the film.", "interface_dipole_eV": "How far joining raises the film's levels against the substrate's, from where a common vacuum level puts them."}, "search": ["BP(100) is made neutral by a partly filled outer plane, and ends, before relaxing and in 2 cells of its face, in B, P₂ at 1.1 Å, B₂ at 2.3 Å", "the potential has no spin, and was given Cr in place of Fe", "in the search, ferromagnetic Fe kept its bulk's structure throughout"], "other_endings": null, "bonding": "shortest distance across 2.05 Å (Fe–B, the film's atom first); contacts within 1.17 times their covalent radii and 0.7 Å of both atoms' shortest: Fe–B 24.4 per nm² at 2.05–2.17 Å, Fe–P 14.6 per nm² at 2.31–2.70 Å", "structure": {"cell_A": [[0.0, 6.402, 0.0], [-6.402, 0.0, 0.0], [0.0, 0.0, 48.0]], "symbols": "B P P B B P P B B P P B B P P B B P P B B P P B B P P B B P P B B P P B B P P B B P P B B P P B B P P B B P P B B P P B B P P B B P P B B P P B B P P B B P P B Fe Fe Fe Fe Fe Fe Fe Fe Fe Fe Fe Fe Fe Fe Fe Fe Fe Fe Fe Fe Fe Fe Fe Fe Fe Fe Fe Fe Fe Fe Fe Fe Fe Fe Fe Fe Fe Fe Fe Fe Fe Fe Fe Fe Fe", "substrate_atoms": 80, "positions_from_the_learned_potential_A": [[-0.01, 6.4, 6.9], [-6.4, 4.65, 7.18], [-0.0, 1.74, 7.18], [-1.6, 4.8, 8.38], [-1.6, 1.6, 8.38], [-1.6, 3.2, 9.52], [-4.8, 3.2, 9.52], [-6.4, 6.4, 10.64], [-6.4, 3.2, 10.65], [-6.4, 4.8, 11.78], [-6.4, 1.6, 11.78], [-1.6, 4.8, 12.91], [-1.6, 1.6, 12.91], [-1.6, 3.2, 14.04], [-4.8, 3.2, 14.04], [-3.2, 3.2, 15.17], [0.0, 3.2, 15.17], [-0.0, 4.8, 16.3], [0.0, 1.6, 16.3], [-4.8, 1.6, 17.43], [-1.6, 1.6, 17.43], [-1.6, 3.2, 18.57], [-4.8, 3.2, 18.57], [-0.0, 0.0, 19.7], [0.0, 3.2, 19.7], [0.0, 4.8, 20.83], [0.0, 1.6, 20.83], [-1.6, 4.8, 21.96], [-1.6, 1.6, 21.96], [-1.61, 3.19, 23.1], [-4.79, 3.19, 23.09], [-6.4, 0.02, 24.25], [-6.39, 3.2, 24.18], [-6.38, 4.75, 25.32], [-6.39, 1.67, 25.38], [-4.8, 1.6, 26.56], [-4.8, 4.8, 26.5], [-1.99, 3.26, 27.53], [-4.49, 3.26, 27.67], [-0.88, 3.51, 29.04], [-3.21, 3.2, 6.9], [-3.2, 1.45, 7.18], [-3.2, 4.94, 7.18], [-4.8, 1.6, 8.38], [-4.8, 4.8, 8.38], [-4.8, 6.4, 9.52], [-1.6, 6.4, 9.52], [-3.2, 3.2, 10.64], [-3.2, 0.0, 10.65], [-3.2, 1.6, 11.78], [-3.2, 4.8, 11.78], [-4.8, 1.6, 12.91], [-4.8, 4.8, 12.91], [-4.8, 0.0, 14.04], [-1.6, 0.0, 14.04], [0.0, 0.0, 15.17], [-3.2, 6.4, 15.17], [-3.2, 1.6, 16.3], [-3.2, 4.8, 16.3], [-1.6, 4.8, 17.43], [-4.8, 4.8, 17.43], [-4.8, 0.0, 18.57], [-1.6, 6.4, 18.57], [-3.2, 3.2, 19.7], [-3.2, 0.0, 19.7], [-3.2, 1.6, 20.83], [-3.2, 4.8, 20.83], [-4.8, 1.6, 21.96], [-4.8, 4.8, 21.96], [-4.81, 0.01, 23.09], [-1.59, 0.01, 23.1], [-3.21, 3.18, 24.25], [-3.21, 0.0, 24.18], [-3.22, 1.53, 25.38], [-3.23, 4.85, 25.32], [-1.6, 4.8, 26.37], [-1.6, 1.6, 26.52], [-5.11, 6.35, 27.67], [-1.21, 6.34, 27.53], [-2.33, 6.08, 29.04], [-1.6, 1.59, 41.1], [-6.08, 0.95, 39.67], [-1.6, 1.59, 38.25], [-6.08, 0.95, 36.83], [-1.6, 1.59, 35.4], [-6.08, 0.95, 33.98], [-1.6, 1.59, 32.56], [-6.08, 0.95, 31.13], [-1.6, 1.59, 29.71], [-5.44, 2.87, 41.1], [-3.52, 2.23, 39.67], [-5.44, 2.87, 38.25], [-3.52, 2.23, 36.83], [-5.44, 2.87, 35.4], [-3.52, 2.23, 33.98], [-5.44, 2.87, 32.56], [-3.52, 2.23, 31.13], [-5.44, 2.87, 29.71], [-0.32, 5.43, 41.1], [-4.8, 4.79, 39.67], [-0.32, 5.43, 38.25], [-4.8, 4.79, 36.83], [-0.32, 5.43, 35.4], [-4.8, 4.79, 33.98], [-0.32, 5.43, 32.56], [-4.8, 4.79, 31.13], [-0.32, 5.43, 29.71], [-4.16, 0.31, 41.1], [-2.24, 6.07, 39.67], [-4.16, 0.31, 38.25], [-2.24, 6.07, 36.83], [-4.16, 0.31, 35.4], [-2.24, 6.07, 33.98], [-4.16, 0.31, 32.56], [-2.24, 6.07, 31.13], [-4.16, 0.31, 29.71], [-2.88, 4.15, 41.1], [-0.96, 3.51, 39.67], [-2.88, 4.15, 38.25], [-0.96, 3.51, 36.83], [-2.88, 4.15, 35.4], [-0.96, 3.51, 33.98], [-2.88, 4.15, 32.56], [-0.96, 3.51, 31.13], [-2.88, 4.15, 29.71]], "relaxed_positions_A": [[-0.01, 6.4, 6.9], [-6.4, 4.65, 7.18], [-0.0, 1.74, 7.18], [-1.6, 4.8, 8.38], [-1.6, 1.6, 8.38], [-1.6, 3.2, 9.52], [-4.8, 3.2, 9.52], [-6.4, 6.4, 10.64], [-6.4, 3.2, 10.65], [-6.4, 4.8, 11.78], [-6.4, 1.6, 11.78], [-1.6, 4.8, 12.91], [-1.6, 1.6, 12.91], [-1.6, 3.2, 14.04], [-4.8, 3.2, 14.04], [-3.2, 3.2, 15.17], [0.0, 3.2, 15.17], [0.0, 4.8, 16.3], [0.0, 1.6, 16.3], [-4.8, 1.6, 17.43], [-1.6, 1.6, 17.43], [-1.6, 3.2, 18.57], [-4.8, 3.2, 18.57], [0.0, 0.0, 19.7], [0.0, 3.2, 19.7], [0.0, 4.8, 20.83], [0.0, 1.6, 20.83], [-1.6, 4.8, 21.96], [-1.6, 1.6, 21.96], [-1.61, 3.2, 23.1], [-4.8, 3.19, 23.08], [-6.39, 0.01, 24.25], [-6.39, 3.2, 24.19], [-6.38, 4.76, 25.32], [-6.39, 1.65, 25.37], [-4.8, 1.6, 26.56], [-4.8, 4.8, 26.52], [-1.87, 3.25, 27.52], [-4.47, 3.24, 27.66], [-0.92, 3.47, 29.14], [-3.21, 3.2, 6.9], [-3.2, 1.45, 7.18], [-3.2, 4.94, 7.18], [-4.8, 1.6, 8.38], [-4.8, 4.8, 8.38], [-4.8, 6.4, 9.52], [-1.6, 6.4, 9.52], [-3.2, 3.2, 10.64], [-3.2, 0.0, 10.65], [-3.2, 1.6, 11.78], [-3.2, 4.8, 11.78], [-4.8, 1.6, 12.91], [-4.8, 4.8, 12.91], [-4.8, 0.0, 14.04], [-1.6, 0.0, 14.04], [0.0, 0.0, 15.17], [-3.2, 6.4, 15.17], [-3.2, 1.6, 16.3], [-3.2, 4.8, 16.3], [-1.6, 4.8, 17.43], [-4.8, 4.8, 17.43], [-4.8, 0.0, 18.57], [-1.6, 6.4, 18.57], [-3.2, 3.2, 19.7], [-3.2, 0.0, 19.7], [-3.2, 1.6, 20.83], [-3.2, 4.8, 20.83], [-4.8, 1.6, 21.96], [-4.8, 4.8, 21.96], [-4.81, 0.01, 23.08], [-1.59, 0.0, 23.1], [-3.22, 3.19, 24.25], [-3.21, 0.0, 24.19], [-3.22, 1.55, 25.37], [-3.23, 4.84, 25.33], [-1.6, 4.8, 26.38], [-1.6, 1.6, 26.48], [-5.13, 6.37, 27.66], [-1.33, 6.35, 27.52], [-2.28, 6.12, 29.14], [-1.6, 1.59, 41.12], [-6.08, 0.95, 39.7], [-1.6, 1.59, 38.28], [-6.08, 0.95, 36.85], [-1.6, 1.59, 35.43], [-6.08, 0.95, 34.01], [-1.6, 1.59, 32.6], [-6.05, 0.94, 31.16], [-1.6, 1.6, 29.88], [-5.44, 2.87, 41.12], [-3.52, 2.23, 39.7], [-5.44, 2.87, 38.28], [-3.52, 2.23, 36.85], [-5.44, 2.87, 35.43], [-3.52, 2.24, 34.01], [-5.45, 2.87, 32.58], [-3.55, 2.25, 31.16], [-5.44, 2.91, 29.73], [-0.32, 5.44, 41.12], [-4.8, 4.79, 39.7], [-0.32, 5.44, 38.28], [-4.8, 4.79, 36.85], [-0.32, 5.44, 35.43], [-4.8, 4.8, 34.01], [-0.32, 5.44, 32.58], [-4.8, 4.8, 31.15], [-0.28, 5.48, 29.68], [-4.16, 0.31, 41.12], [-2.24, 6.08, 39.7], [-4.16, 0.31, 38.28], [-2.24, 6.08, 36.85], [-4.16, 0.31, 35.43], [-2.24, 6.07, 34.02], [-4.16, 0.31, 32.58], [-2.24, 6.07, 31.21], [-4.16, 0.28, 29.73], [-2.88, 4.15, 41.12], [-0.96, 3.51, 39.7], [-2.88, 4.15, 38.28], [-0.96, 3.51, 36.85], [-2.88, 4.15, 35.43], [-0.96, 3.52, 34.02], [-2.89, 4.15, 32.58], [-0.97, 3.52, 31.21], [-2.92, 4.11, 29.68]], "largest_force_eV_per_A": 0.044}, "notes_on_the_results": {"warnings": ["Alone, the slab of BP has states deep in its gap, as a face that isn't fully reconstructed does. Its bare levels, the dipole and the work may therefore be far from a real surface's, and so may the line-up where the crystals hardly bond.", "The crystals have begun to react or mix, and the values include that. These atoms have lost at least half of their shortest bonds to their own crystal, and are bonded to the other: 2 B of BP (from P to Fe).", "The comparison with measurements ranked the pairs of endings by their works of separation less the learned potential's costs of cutting their faces, and wasn't repeated with this ranking."], "why_null": "Values of other_endings, bare_ionisation_energy_eV, bare_electron_affinity_eV, work_of_separation_J_per_m2 and interface_dipole_eV that aren't known to be sound are left out."}, "run_times": ["structure search with the learned potential PET-MAD and D3 (125 atoms): 298 s on 16 vCPUs (AMD EPYC).", "r²SCAN+rVV10 potentials and edges of a bulk crystal in our DFT code (2 atoms): 6 s on 16 vCPUs (Intel Xeon).", "HSE06 band edges of a bulk crystal in our DFT code (2 atoms): 7 s on 16 vCPUs (Intel Xeon).", "r²SCAN+rVV10 relaxation of a slab in our DFT code, 5 runs (45 to 125 atoms): 89 to 3,983 s each on 16 vCPUs (AMD EPYC, Intel Xeon).", "r²SCAN+rVV10 single point of a slab in our DFT code, 2 runs (125 atoms): 478 to 553 s each on 60 vCPUs (AMD EPYC, Intel Xeon).", "r²SCAN+rVV10 single point of a slab in our DFT code, 3 runs (45 to 80 atoms): 49 to 210 s each on 16 vCPUs (AMD EPYC).", "r²SCAN+rVV10 single points of two or three slabs that differ in their far faces, for the ranking, in our DFT code (40 to 44 atoms): 105 s on 16 vCPUs (Intel Xeon).", "HSE06 band edges of BP, at listed points and over the zone, in our DFT code (2 atoms): 7 s on 16 vCPUs (AMD EPYC)."]}